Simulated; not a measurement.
{"series": "Adsorption of the methylsilanes on GaN(0001), with OH on three in four of the top Ga atoms and H₂O on the rest", "what_changes": "the number of methyl groups", "about": "These values are gathered from the members' own records, and the series may have further members that aren't given here. A pair of members is compared in the methods that have both. The methods disagree on it if two put it in opposite orders, each by more than any stated margin, and it's otherwise too close to tell if one is within that margin. Signs are counted likewise. A percentage is null where the mean size is within the margin. Agreement between methods doesn't show that they're right.", "quantities": [{"quantity": "adsorption energy, in eV", "methods_and_checks": ["Plane-wave PAW DFT, with one adsorbate in a periodic slab's cell. A learned potential proposed the poses, r²SCAN+rVV10 relaxed the best, and the other functionals took its lowest structure, which they relaxed again on metals and left as it was elsewhere, so another form may be lower in them. Each value is for the lowest structure found in which the adsorbate stays whole, counted from the clean slab and the free adsorbate, and is negative for binding. A member that reacted in every start, or in effect in its lowest structure, is missing. Reactions weren't searched for and no barrier was calculated, so a member with no remark on a lower product may be only metastable too. Members can also differ in their cell, as each one's coverage shows, and unlike surfaces in their slab's thickness and in how fully they're ended."], "members": [{"member": "SiH4", "note": "1.0 per nm²; no bond to the surface; counted from a metastable form of the clean slab; the search also met a lower product of a reaction, at -0.76 eV in r²SCAN+rVV10; its class is unchecked against measurements", "r²SCAN+rVV10": -0.21, "rev-vdW-DF2": -0.18, "RPBE-D3": -0.19, "HSE06-D3": -0.24, "ωB97M-V": -0.23}, {"member": "SiHMe3", "note": "1.0 per nm²; no bond to the surface; counted from a metastable form of the clean slab; its class is unchecked against measurements", "r²SCAN+rVV10": -0.36, "rev-vdW-DF2": -0.3, "RPBE-D3": -0.35, "HSE06-D3": -0.4, "ωB97M-V": -0.38}, {"member": "SiMe4", "note": "1.0 per nm²; no bond to the surface; counted from a metastable form of the clean slab; its class is unchecked against measurements", "r²SCAN+rVV10": -0.38, "rev-vdW-DF2": -0.33, "RPBE-D3": -0.36, "HSE06-D3": -0.42, "ωB97M-V": -0.39}], "agreement": {"margin": 0.05, "all methods": {"on_each_member's_sign": {"agree": 3, "disagree": 0}, "on_each_pair's_order": {"agree": 2, "disagree": 0, "too_close_to_tell": 1}}, "rev-vdW-DF2 against r²SCAN+rVV10": {"on_each_member's_sign": {"agree": 3, "disagree": 0}, "on_each_pair's_order": {"agree": 2, "disagree": 0, "too_close_to_tell": 1}, "mean_difference": 0.0467, "mean_absolute_difference_as_percent_of_the_mean_size": 14.7, "mean_absolute_difference_in_changes_between_members_as_percent_of_their_mean_size": 17.6}, "RPBE-D3 against r²SCAN+rVV10": {"on_each_member's_sign": {"agree": 3, "disagree": 0}, "on_each_pair's_order": {"agree": 2, "disagree": 0, "too_close_to_tell": 1}, "mean_difference": 0.0167, "mean_absolute_difference_as_percent_of_the_mean_size": 5.3, "mean_absolute_difference_in_changes_between_members_as_percent_of_their_mean_size": 5.9}, "HSE06-D3 against r²SCAN+rVV10": {"on_each_member's_sign": {"agree": 3, "disagree": 0}, "on_each_pair's_order": {"agree": 2, "disagree": 0, "too_close_to_tell": 1}, "mean_difference": -0.0367, "mean_absolute_difference_as_percent_of_the_mean_size": 11.6, "mean_absolute_difference_in_changes_between_members_as_percent_of_their_mean_size": 5.9}, "ωB97M-V against r²SCAN+rVV10": {"on_each_member's_sign": {"agree": 3, "disagree": 0}, "on_each_pair's_order": {"agree": 2, "disagree": 0, "too_close_to_tell": 1}, "mean_difference": -0.0167, "mean_absolute_difference_as_percent_of_the_mean_size": 5.3, "mean_absolute_difference_in_changes_between_members_as_percent_of_their_mean_size": 5.9}}}]}